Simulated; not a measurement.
{"formula": "Sc2Mn17C3", "space_group": "P1", "property": "magnetic ground state among collinear orders", "method": {"name": "r²SCAN", "program": "dft", "known_error": "On metals of V to Ni other than oxides and halides in our tests, it told rightly whether a magnet has a net moment or is an antiferromagnet in 82 of 96, made strong magnets' net moments 14% too large on average, and gave moments to 13 of 22 that have no magnetic order. Its competing phases and elements may have used any of our builds. Put on one zero, their energies agreed within 0.13 meV per atom in nine of ten, but about one magnetic run in fifty ended in another state."}, "notes": ["The moments are spins alone, and a site's is that within a sphere whose radius is about 0.4 of its atom's shortest bond.", "A label such as Sc1 counts that element's sites, in the structure's order.", "Moments that are too large can reverse the polarisation's sign, as they do in iron.", "In our tests r²SCAN made most magnetic metals' net moments too large, a few by over half. A weak moment can be several times too large, and even a large one may not be real.", "r²SCAN's large moments on Mn made several metals' volumes over 5% too large in our tests."], "caution": "Some of these results are doubtful; see the notes after them.", "values": {"magnetic_order": "ferrimagnetic", "kind_of_order_is_decided_in_this_method": true, "net_moment_μB_per_formula_unit": 3.06, "magnetisation_T": 0.12, "site_moments_μB": {"Sc1": 0.07, "Sc2": -0.11, "Mn14": -3.55, "Mn9": 3.51, "Mn12": 3.1, "Mn13": 3.2, "Mn3": -3.09, "Mn6": 2.44, "Mn16": -2.45, "Mn17": 2.42, "Mn7": -2.38, "Mn11": 2.37, "Mn10": -2.46, "Mn8": -2.91, "Mn15": 2.79, "Mn2": -2.83, "Mn5": 2.8, "Mn1": -2.72, "Mn4": 2.8}, "spin_polarisation_at_fermi_level_percent": -6, "list_of_orders": [{"order": "the ground state's order (spins opposed in all of the Mn–Mn pairs at 2.46 Å, 3/5 at 2.55 Å, all at 2.57 Å, half at 2.69 Å, half at 2.76 Å, half at 2.78 Å and none at 2.80 Å)", "energy_meV_per_magnetic_atom": -305}, {"order": "spins opposed in all of the Mn–Mn pairs at 2.46 Å, 3/5 at 2.55 Å, all at 2.57 Å, half at 2.69 Å, half at 2.76 Å, half at 2.78 Å and all at 2.80 Å", "energy_meV_per_magnetic_atom": -288}, {"order": "spins opposed in 2/3 of the Mn–Mn pairs at 2.46 Å, 2/3 at 2.55 Å, all at 2.57 Å, 2/3 at 2.69 Å, 2/3 at 2.76 Å, half at 2.78 Å and 1/6 at 2.80 Å", "energy_meV_per_magnetic_atom": -263}, {"order": "spins opposed in all of the Mn–Mn pairs at 2.46 Å, 3/5 at 2.55 Å, all at 2.57 Å, all at 2.69 Å, half at 2.76 Å, half at 2.78 Å and none at 2.80 Å", "energy_meV_per_magnetic_atom": -256}, {"order": "parallel spins", "energy_meV_per_magnetic_atom": 0}]}, "structure": {"cell": {"a": 6.689, "b": 6.692, "c": 6.705, "alpha": 81.66, "beta": 81.5, "gamma": 81.62}, "sites": [["Sc", "1a", 0, 0, 0], ["Sc", "1a", 0.3436, 0.3441, 0.343], ["Mn", "1a", 0.0086, 0.0232, 0.531], ["Mn", "1a", 0.0144, 0.5117, 0.0366], ["Mn", "1a", 0.1667, 0.6664, 0.6752], ["Mn", "1a", 0.3037, 0.3171, 0.8299], ["Mn", "1a", 0.3059, 0.8148, 0.3337], ["Mn", "1a", 0.3725, 0.6784, 0.9466], ["Mn", "1a", 0.3901, 0.9609, 0.6659], ["Mn", "1a", 0.508, 0.019, 0.035], ["Mn", "1a", 0.5687, 0.5653, 0.5763], ["Mn", "1a", 0.6576, 0.3831, 0.9554], ["Mn", "1a", 0.6622, 0.9449, 0.3893], ["Mn", "1a", 0.6654, 0.1606, 0.6852], ["Mn", "1a", 0.6652, 0.668, 0.1649], ["Mn", "1a", 0.7631, 0.7619, 0.7695], ["Mn", "1a", 0.8183, 0.3104, 0.3272], ["Mn", "1a", 0.9383, 0.6718, 0.3884], ["Mn", "1a", 0.949, 0.3939, 0.6748], ["C", "1a", 0.165, 0.1692, 0.6718], ["C", "1a", 0.1655, 0.6692, 0.1739], ["C", "1a", 0.6674, 0.167, 0.1753]], "relaxed_in": "r²SCAN", "starting_structure": "a guess, made by putting other elements into a known structure and scaling its cell"}, "ground_state": {"method": "r²SCAN", "program": "dft", "energy_above_hull_meV_per_atom": 80}, "notes_on_the_results": {"notes": ["By their coarse meshes of k-points, the list's energies can be several meV off.", "The polarisation is averaged over about 0.1 eV, and is negative since it favours the minority spin.", "The crystal's relaxation began in space group R-3m with 22 atoms in the primitive cell, and didn't keep that symmetry.", "Spins are opposed in all of the Mn11–Mn16 pairs at 2.40 Å and in all of the Mn11–Mn7 pairs at 2.40 Å.", "This is the lowest state found from 102 collinear starts. The list's distances and energies, per Mn, are from rougher runs with fewer k-points, on one structure close to the final one. With the two compared states relaxed and with the full k-points, this state lies 92 meV per Mn below the state that parallel spins led to. Some spins of a parallel start turned over by themselves, so there is no relaxed parallel state to compare with. The list leaves out further states, from −207 up.", "By our own fit to the orders' energies, the couplings compete. So a non-collinear order, which this search leaves out, is likely to be lower."]}}